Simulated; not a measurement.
{"series": "Adsorption of compounds of Ru on hydroxylated anatase TiO₂(001), with 4.7 terminal OH per nm²", "what_changes": "the ligands", "about": "These values are gathered from the members' own records, and the series may have further members that aren't given here. A pair of members is compared in the methods that have both. The methods disagree on it if two put it in opposite orders, each by more than any stated margin, and it's otherwise too close to tell if one is within that margin. Signs are counted likewise. A percentage is null where the mean size is within the margin. Agreement between methods doesn't show that they're right.", "quantities": [{"quantity": "adsorption energy, in eV", "methods_and_checks": ["Plane-wave PAW DFT, with one adsorbate in a periodic slab's cell. A learned potential proposed the poses, r²SCAN+rVV10 relaxed the best, and the other functionals took its lowest structure, which they relaxed again on metals and left as it was elsewhere, so another form may be lower in them. Each value is for the lowest structure found in which the adsorbate stays whole, counted from the clean slab and the free adsorbate, and is negative for binding. A member that reacted in every start, or in effect in its lowest structure, is missing. Reactions weren't searched for and no barrier was calculated, so a member with no remark on a lower product may be only metastable too. Members can also differ in their cell, as each one's coverage shows, and unlike surfaces in their slab's thickness and in how fully they're ended."], "members": [{"member": "RuO4", "note": "0.8 per nm²; hydrogen-bonded; its class is unchecked against measurements", "r²SCAN+rVV10": -0.55, "rev-vdW-DF2": -0.38, "RPBE-D3": -0.55, "HSE06-D3": -0.61, "ωB97M-V": -0.5}, {"member": "RuCp2", "note": "0.8 per nm²; Ru partly bonded to the surface's H at 2.39 Å; its class is unchecked against measurements", "r²SCAN+rVV10": -0.78, "rev-vdW-DF2": -0.67, "RPBE-D3": -0.83, "HSE06-D3": -0.86, "ωB97M-V": -0.76}, {"member": "Ru(chd)(CO)3", "note": "0.8 per nm²; hydrogen-bonded; its class is unchecked against measurements", "r²SCAN+rVV10": -0.79, "rev-vdW-DF2": -0.64, "RPBE-D3": -0.79, "HSE06-D3": -0.94, "ωB97M-V": -0.82}, {"member": "RuCpEt(CO)2", "note": "0.8 per nm²; hydrogen-bonded; its class is unchecked against measurements", "r²SCAN+rVV10": -0.83, "rev-vdW-DF2": -0.69, "RPBE-D3": -0.87, "HSE06-D3": -0.98, "ωB97M-V": -0.85}, {"member": "Ru(dmbd)(CO)3", "note": "0.8 per nm²; hydrogen-bonded; its class is unchecked against measurements", "r²SCAN+rVV10": -0.79, "rev-vdW-DF2": -0.62, "RPBE-D3": -0.76, "HSE06-D3": -0.9, "ωB97M-V": -0.79}, {"member": "Ru(C6H6)(chd)", "note": "0.8 per nm²; no bond to the surface; its class is unchecked against measurements", "r²SCAN+rVV10": -0.86, "rev-vdW-DF2": -0.72, "RPBE-D3": -0.91, "HSE06-D3": -1.0, "ωB97M-V": -0.92}, {"member": "Ru(EtCp)2", "note": "0.8 per nm²; Ru partly bonded to the surface's H at 2.46 Å; its class is unchecked against measurements", "r²SCAN+rVV10": -1.05, "rev-vdW-DF2": -0.9, "RPBE-D3": -1.18, "HSE06-D3": -1.23, "ωB97M-V": -1.09}, {"member": "Ru(EtCp)(dmpd)", "note": "0.8 per nm²; Ru partly bonded to the surface's H at 2.30 Å; its class is unchecked against measurements", "r²SCAN+rVV10": -1.15, "rev-vdW-DF2": -1.0, "RPBE-D3": -1.22, "HSE06-D3": -1.28, "ωB97M-V": -1.15}, {"member": "Ru(acac)3", "note": "0.4 per nm²; hydrogen-bonded; its class is unchecked against measurements; its own record has a doubt", "r²SCAN+rVV10": -1.4, "rev-vdW-DF2": -1.24, "RPBE-D3": -1.37, "HSE06-D3": -1.57}], "agreement": {"margin": 0.05, "all methods": {"on_each_member's_sign": {"agree": 9, "disagree": 0}, "on_each_pair's_order": {"agree": 27, "disagree": 0, "too_close_to_tell": 9}}, "rev-vdW-DF2 against r²SCAN+rVV10": {"on_each_member's_sign": {"agree": 9, "disagree": 0}, "on_each_pair's_order": {"agree": 28, "disagree": 0, "too_close_to_tell": 8}, "mean_difference": 0.149, "mean_absolute_difference_as_percent_of_the_mean_size": 16.3, "mean_absolute_difference_in_changes_between_members_as_percent_of_their_mean_size": 7.3}, "RPBE-D3 against r²SCAN+rVV10": {"on_each_member's_sign": {"agree": 9, "disagree": 0}, "on_each_pair's_order": {"agree": 28, "disagree": 0, "too_close_to_tell": 8}, "mean_difference": -0.0311, "mean_absolute_difference_as_percent_of_the_mean_size": 4.9, "mean_absolute_difference_in_changes_between_members_as_percent_of_their_mean_size": 21.4}, "HSE06-D3 against r²SCAN+rVV10": {"on_each_member's_sign": {"agree": 9, "disagree": 0}, "on_each_pair's_order": {"agree": 28, "disagree": 0, "too_close_to_tell": 8}, "mean_difference": -0.13, "mean_absolute_difference_as_percent_of_the_mean_size": 14.3, "mean_absolute_difference_in_changes_between_members_as_percent_of_their_mean_size": 16.7}, "ωB97M-V against r²SCAN+rVV10": {"on_each_member's_sign": {"agree": 8, "disagree": 0}, "on_each_pair's_order": {"agree": 21, "disagree": 0, "too_close_to_tell": 7}, "mean_difference": -0.01, "mean_absolute_difference_as_percent_of_the_mean_size": 3.2, "mean_absolute_difference_in_changes_between_members_as_percent_of_their_mean_size": 20.3}}}]}